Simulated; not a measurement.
{"material": "I4/mmm TaNi₂(001) on P4/nmm ThOTe(001)", "family": "metals on semiconductors and insulators", "design": {"substrate": "ThOTe", "film": "TaNi2", "fit": 1}, "method": "One abrupt interface between two stoichiometric slabs in vacuum, at 0 K, with the film strained to the substrate. Indices are on the axes of each space group's standard setting. Each crystal was relaxed beforehand in r²SCAN+rVV10 in VASP. The learned potential PET-MAD ranked its faces and endings, and with D3 chose the arrangement, and but for magnetic metals and some other magnets set the film's thinning and inner displacements and each slab's far face, which DFT holds as they are. r²SCAN+rVV10 in our DFT code (PAW, 480 eV, dipole correction) relaxed up to 6 Å on each side of the interface, and the same atoms of each slab alone, for up to three pairs of endings. The values are those of the pair with the highest work of separation less the cost of its two cuts, which is the potential's less what the bare slabs gain in DFT. Band edges are those of the unstrained bulk crystals in HSE06, plus any spin–orbit shift from r²SCAN in VASP, lined up by the atoms' potentials in each slab's middle, and followed to the interface along any field there.", "check_against_measurements": {"summary": "The barriers were compared with published measurements on 249 pairs, whatever face was measured and with a pair's two barriers related by its measured gap, and were 0.45 eV off for electrons and 0.53 for holes (root mean square), with the largest misses on wide gaps. Their differences between two substrates under one metal beat predicting none, though for electrons only narrowly without the gaps of over 5 eV, but those between two metals on one substrate didn't: they were 0.44 eV off against 0.38, though 70% of those measured at 0.2 eV or more had the right sign. The works were compared with those of 62 pairs, mostly from liquid drops on ceramics or glass and then raised by 28% (the median by which the solid metals' calculated surface energies exceed their liquids' measured surface tensions), and were 0.76 J/m² too high on average, most of all on nitrides, SiC and diamond, and their differences were worse than predicting none (1.04 against 0.54 J/m²). The dipole is unchecked. Where two metals' barriers were calculated to differ by 0.65 eV or more, the measured difference was typically a third of that, so a ranking of metals is the calculation's, and may not hold in real contacts. The 25 electron barriers that were calculated at 0.6 eV or less, with 1.5 eV or more for holes, were 0.5 eV too low on average. About a fifth of the library was added after this comparison: most of its magnets, ordered alloys and semimetals, every crystal of over 24 atoms, and those with Pr, Nd or a noble gas. Eleven electron barriers with those metals, seven of them Cr's, were then 0.77 eV off, or 0.43 without Cr on BN, which was 2.2 eV too low. Three more were stopped unfinished.", "properties": {"electron barrier": {"bar": "missed, with an error in a change of substrate of 0.63 eV, against a bar of 0.40 and 1.31 for predicting no change", "least_change_taken_as_resolved": "0.65 eV"}, "hole barrier": {"bar": "missed, with an error in a change of substrate of 0.80 eV, against a bar of 0.40 and 1.71 for predicting no change", "least_change_taken_as_resolved": "0.8 eV"}}, "failed": {"a barrier's change between two metals on one substrate": "an error of 0.44 eV, against a bar of 0.40 and 0.38 for predicting no change", "work of separation": "an error in a change of 1.04 J/m², against a bar of 0.45 and 0.54 for predicting no change"}}, "known_limit": "Against measurements of liquid metals on crystals with a gap, this method's works of separation did worse than predicting no change. They are those of ideal, clean faces, and can be many times the measured ones, above all on diamond, SiC and nitrides.", "warnings": ["Nothing tests how far the two crystals would react in time, or whether this interface could be grown. Other faces, endings or oxygen contents can give very different values."], "caution": "Some of these results are doubtful; see the notes after them.", "substrate": {"formula": "ThOTe", "space_group": "P4/nmm", "lattice_lengths_A": [4.131, 4.131, 7.666], "face": "(001)", "cells_in_the_ending": 1, "outer_planes_before_relaxing": "Te, Th at 1.5 Å, O₂ at 2.8 Å", "on_the_relaxed_bare_face": "each element's outermost atom lies at a depth of 0.0 Å for Te, 1.6 Å for Th and 2.9 Å for O", "hse06_gap_eV": 0.54, "r2scan_rvv10_gap_without_spin_orbit_coupling_eV": 0.61, "spin_orbit_coupling_included": true, "bare_ionisation_energy_eV": 5.44, "bare_electron_affinity_eV": 4.9}, "film": {"formula": "TaNi2", "space_group": "I4/mmm", "lattice_lengths_A": [3.135, 3.135, 7.807], "face": "(001)", "cells_in_the_ending": 1, "outer_planes_before_relaxing": "Ni, Ta at 1.3 Å, Ni at 2.6 Å", "on_the_relaxed_bare_face": "each element's outermost atom lies at a depth of 0.0 Å for Ni and 1.3 Å for Ta", "note": "The lattice lengths are the unstrained crystal's, and the bare levels the strained film's.", "bare_work_function_eV": 5.19}, "fit": "9 cells of TaNi₂(001) on 5 of ThOTe(001), with [100] along [120], in 85.3 Å² and 171 atoms; the film is strained by −1.8% and −1.8% in the plane and +1.4% along its normal", "values": {"electron_barrier_eV": -0.09, "hole_barrier_eV": 0.63, "work_of_separation_J_per_m2": 1.36, "shortest_distance_across_A": 2.4, "interface_dipole_eV": 0.38}, "standard_errors": {"electron_barrier_eV": 0.2, "hole_barrier_eV": 0.2, "interface_dipole_eV": 0.2}, "definitions": {"electron_barrier_eV": "The substrate's conduction edge less the Fermi level.", "hole_barrier_eV": "The Fermi level less the substrate's valence edge.", "work_of_separation_J_per_m2": "The energy to part the interface into two relaxed slabs, with the film still strained.", "shortest_distance_across_A": "The shortest distance between an atom of the substrate and one of the film.", "interface_dipole_eV": "How far joining raises the film's levels against the substrate's, from where a common vacuum level puts them.", "standard_errors": "Rough allowances for tied endings, a field in a slab, charge in r²SCAN's bands or a semimetal's gap on the k-mesh. They aren't statistical, and leave out the method's own error."}, "search": ["the learned potential PET-MAD, with D3's dispersion, relaxed 32 placings, and has a work of separation of 1.59 J/m² for this one", "ThOTe ends, before relaxing and in one cell of its face, in Te, Th at 1.5 Å, O₂ at 2.8 Å", "TaNi₂ ends, before relaxing and in one cell of its face, in Ni, Ta at 1.3 Å, Ni at 2.6 Å"], "other_endings": [], "bonding": "shortest distance across 2.40 Å (Ni–Te, the film's atom first); contacts within 1.17 times their covalent radii and 0.7 Å of both atoms' shortest: Ni–Te 14.1 per nm² at 2.40–2.81 Å, Ta–Te 1.2 per nm² at 2.94 Å, Ni–Th 3.5 per nm² at 3.33–3.45 Å", "structure": {"cell_A": [[4.131, 8.261, 0.0], [-8.261, 4.131, 0.0], [0.0, 0.0, 48.0]], "symbols": "Te Th O O Th Te Te Th O O Th Te Te Th O O Th Te Te Th O O Th Te Te Th O O Th Te Te Th O O Th Te Te Th O O Th Te Te Th O O Th Te Te Th O O Th Te Te Th O O Th Te Te Th O O Th Te Te Th O O Th Te Te Th O O Th Te Te Th O O Th Te Te Th O O Th Te Ni Ta Ni Ni Ta Ni Ni Ta Ni Ni Ta Ni Ni Ta Ni Ni Ta Ni Ni Ta Ni Ni Ta Ni Ni Ta Ni Ni Ta Ni Ni Ta Ni Ni Ta Ni Ni Ta Ni Ni Ta Ni Ni Ta Ni Ni Ta Ni Ni Ta Ni Ni Ta Ni Ni Ta Ni Ni Ta Ni Ni Ta Ni Ni Ta Ni Ni Ta Ni Ni Ta Ni Ni Ta Ni Ni Ta Ni Ni Ta Ni", "substrate_atoms": 90, "positions_from_the_learned_potential_A": [[-2.07, 4.13, 7.42], [-4.13, 6.2, 8.97], [-4.13, 4.13, 10.22], [-2.07, 6.2, 10.22], [-2.07, 4.13, 11.48], [-4.13, 6.2, 12.95], [-2.07, 4.13, 15.08], [-4.13, 6.2, 16.57], [-4.13, 4.13, 17.85], [-2.07, 6.2, 17.85], [-2.07, 4.13, 19.13], [-4.13, 6.2, 20.62], [-2.07, 4.13, 22.75], [-4.13, 6.2, 24.15], [-4.15, 4.15, 25.46], [-2.04, 6.21, 25.46], [-2.07, 4.13, 26.61], [-3.97, 6.3, 28.17], [-2.07, 8.26, 7.42], [-4.13, 10.33, 8.97], [-4.13, 8.26, 10.22], [-2.07, 10.33, 10.22], [-2.07, 8.26, 11.48], [-4.13, 10.33, 12.95], [-2.07, 8.26, 15.08], [-4.13, 10.33, 16.57], [-4.13, 8.26, 17.85], [-2.07, 10.33, 17.85], [-2.07, 8.26, 19.13], [-4.13, 10.33, 20.62], [-2.07, 8.26, 22.75], [-4.14, 10.33, 24.15], [-4.12, 8.29, 25.5], [-2.09, 10.34, 25.5], [-2.04, 8.28, 26.68], [-4.13, 10.33, 28.38], [-6.2, 4.13, 7.42], [-0.0, 2.06, 8.97], [-4.13, 12.39, 10.22], [-6.2, 6.2, 10.22], [-6.2, 4.13, 11.48], [-0.0, 2.07, 12.95], [-6.2, 4.13, 15.08], [-0.0, 2.07, 16.57], [0.0, 0.0, 17.85], [-6.2, 6.2, 17.85], [-6.2, 4.13, 19.13], [-0.0, 2.07, 20.62], [-6.2, 4.13, 22.75], [-0.01, 2.06, 24.15], [-4.14, 12.37, 25.5], [-6.2, 6.2, 25.51], [-6.22, 4.16, 26.68], [-0.16, 1.96, 28.18], [2.06, 4.13, 7.42], [-0.0, 6.2, 8.97], [-0.0, 4.13, 10.22], [2.06, 6.2, 10.22], [2.06, 4.13, 11.48], [-0.0, 6.2, 12.95], [2.07, 4.13, 15.08], [-0.0, 6.2, 16.57], [-0.0, 4.13, 17.85], [2.07, 6.2, 17.85], [2.07, 4.13, 19.13], [-0.0, 6.2, 20.62], [2.07, 4.13, 22.75], [0.01, 6.19, 24.15], [0.02, 4.1, 25.46], [2.09, 6.18, 25.51], [-6.18, 8.23, 26.68], [0.1, 6.03, 28.18], [2.06, 8.26, 7.42], [-0.0, 10.33, 8.97], [-0.0, 8.26, 10.22], [-2.07, 2.07, 10.22], [2.06, 8.26, 11.48], [-4.13, 2.07, 12.95], [2.07, 8.26, 15.08], [-4.13, 2.07, 16.57], [-0.0, 8.26, 17.85], [-2.07, 2.07, 17.85], [2.07, 8.26, 19.13], [-4.13, 2.07, 20.62], [2.07, 8.26, 22.75], [-0.01, 10.33, 24.15], [0.0, 8.26, 25.51], [-2.09, 2.05, 25.46], [2.03, 8.25, 26.69], [-4.23, 2.23, 28.17], [-2.07, 11.02, 40.58], [-4.14, 10.34, 39.31], [-2.07, 11.03, 37.93], [-4.13, 10.34, 36.65], [-2.06, 11.03, 35.33], [-4.12, 3.42, 34.0], [-2.08, 11.08, 32.71], [-4.13, 10.34, 31.34], [-2.05, 11.2, 29.95], [-4.83, 5.52, 40.58], [-6.89, 4.83, 39.31], [-4.82, 5.52, 37.93], [-6.88, 4.84, 36.65], [-4.82, 5.52, 35.33], [-2.8, 6.21, 34.0], [-4.83, 5.43, 32.71], [-6.93, 4.84, 31.45], [-5.0, 5.43, 30.16], [-3.45, 8.27, 40.58], [-5.52, 7.58, 39.31], [-3.45, 8.28, 37.93], [-5.51, 7.59, 36.65], [-3.44, 8.28, 35.33], [-1.34, 9.01, 34.01], [-3.4, 8.31, 32.71], [-5.46, 7.59, 31.46], [-3.28, 8.26, 29.95], [0.68, 9.65, 40.58], [-1.38, 8.96, 39.31], [0.69, 9.65, 37.93], [-1.38, 8.97, 36.65], [0.69, 9.65, 35.33], [-1.33, 2.08, 34.0], [0.78, 9.66, 32.71], [-1.37, 9.01, 31.46], [0.79, 9.47, 30.15], [-2.07, 4.14, 40.58], [-4.14, 3.45, 39.31], [-2.07, 4.15, 37.93], [-4.13, 3.46, 36.65], [-2.06, 4.15, 35.33], [0.0, 4.88, 34.0], [-2.06, 4.15, 32.73], [-4.11, 3.42, 31.35], [-2.06, 4.15, 30.03], [-0.7, 6.89, 40.58], [-2.76, 6.2, 39.31], [-0.69, 6.9, 37.93], [-2.75, 6.21, 36.65], [-0.69, 6.9, 35.33], [1.34, 7.56, 34.01], [-0.78, 6.9, 32.72], [-2.79, 6.2, 31.36], [-0.79, 7.08, 30.15], [3.43, 8.27, 40.58], [1.37, 7.58, 39.31], [3.44, 8.28, 37.93], [1.38, 7.59, 36.65], [3.44, 8.28, 35.33], [-6.92, 4.88, 34.01], [3.4, 8.25, 32.71], [1.38, 7.54, 31.46], [3.27, 8.28, 29.94], [0.68, 2.76, 40.58], [-1.38, 2.07, 39.31], [0.69, 2.77, 37.93], [-1.38, 2.08, 36.65], [0.69, 2.77, 35.33], [-5.47, 7.55, 34.01], [0.69, 2.86, 32.71], [-1.34, 2.09, 31.35], [0.88, 2.88, 30.15], [2.06, 5.52, 40.58], [-0.01, 4.83, 39.31], [2.06, 5.52, 37.93], [-0.0, 4.84, 36.65], [2.07, 5.52, 35.33], [-4.12, 10.35, 33.99], [2.1, 5.48, 32.71], [-0.01, 4.87, 31.36], [2.06, 5.37, 29.95]], "relaxed_positions_A": [[-2.07, 4.13, 7.42], [-4.13, 6.2, 8.97], [-4.13, 4.13, 10.22], [-2.07, 6.2, 10.22], [-2.07, 4.13, 11.48], [-4.13, 6.2, 12.95], [-2.07, 4.13, 15.08], [-4.13, 6.2, 16.57], [-4.13, 4.13, 17.85], [-2.07, 6.2, 17.85], [-2.07, 4.13, 19.13], [-4.13, 6.2, 20.62], [-2.07, 4.13, 22.75], [-4.12, 6.2, 24.21], [-4.14, 4.14, 25.48], [-2.05, 6.21, 25.48], [-2.06, 4.13, 26.76], [-4.02, 6.28, 28.2], [-2.07, 8.26, 7.42], [-4.13, 10.33, 8.97], [-4.13, 8.26, 10.22], [-2.07, 10.33, 10.22], [-2.07, 8.26, 11.48], [-4.13, 10.33, 12.95], [-2.07, 8.26, 15.08], [-4.13, 10.33, 16.57], [-4.13, 8.26, 17.85], [-2.07, 10.33, 17.85], [-2.07, 8.26, 19.13], [-4.13, 10.33, 20.62], [-2.07, 8.26, 22.75], [-4.13, 10.33, 24.23], [-4.13, 8.28, 25.54], [-2.09, 10.33, 25.53], [-2.04, 8.27, 26.79], [-4.13, 10.33, 28.45], [-6.2, 4.13, 7.42], [-0.0, 2.06, 8.97], [-4.13, 12.39, 10.22], [-6.2, 6.2, 10.22], [-6.2, 4.13, 11.48], [0.0, 2.07, 12.95], [-6.2, 4.13, 15.08], [0.0, 2.07, 16.57], [0.0, 0.0, 17.85], [-6.2, 6.2, 17.85], [-6.2, 4.13, 19.13], [0.0, 2.07, 20.62], [-6.2, 4.13, 22.75], [-0.01, 2.06, 24.21], [-4.14, 12.37, 25.54], [-6.2, 6.2, 25.51], [-6.2, 4.16, 26.79], [-0.11, 1.98, 28.21], [2.06, 4.13, 7.42], [-0.0, 6.2, 8.97], [0.0, 4.13, 10.22], [2.06, 6.2, 10.22], [2.06, 4.13, 11.48], [0.0, 6.2, 12.95], [2.07, 4.13, 15.08], [0.0, 6.2, 16.57], [0.0, 4.13, 17.85], [2.07, 6.2, 17.85], [2.07, 4.13, 19.13], [0.0, 6.2, 20.62], [2.07, 4.13, 22.75], [0.0, 6.19, 24.21], [0.01, 4.12, 25.49], [2.09, 6.19, 25.54], [-6.19, 8.23, 26.8], [0.08, 6.08, 28.21], [2.06, 8.26, 7.42], [-0.0, 10.33, 8.97], [0.0, 8.26, 10.22], [-2.07, 2.07, 10.22], [2.06, 8.26, 11.48], [-4.13, 2.07, 12.95], [2.07, 8.26, 15.08], [-4.13, 2.07, 16.57], [0.0, 8.26, 17.85], [-2.07, 2.07, 17.85], [2.07, 8.26, 19.13], [-4.13, 2.07, 20.62], [2.07, 8.26, 22.75], [-0.0, 10.33, 24.21], [0.0, 8.26, 25.51], [-2.08, 2.05, 25.48], [2.04, 8.26, 26.8], [-4.22, 2.18, 28.2], [-2.07, 11.03, 40.65], [-4.14, 10.34, 39.38], [-2.07, 11.04, 38.0], [-4.13, 10.35, 36.72], [-2.06, 11.04, 35.4], [-4.13, 3.42, 34.05], [-2.09, 11.08, 32.76], [-4.13, 10.35, 31.38], [-2.05, 11.23, 30.03], [-4.83, 5.52, 40.65], [-6.89, 4.83, 39.38], [-4.82, 5.53, 38.0], [-6.89, 4.84, 36.72], [-4.82, 5.53, 35.4], [-2.8, 6.22, 34.05], [-4.85, 5.46, 32.77], [-6.94, 4.84, 31.5], [-4.96, 5.41, 30.24], [-3.45, 8.28, 40.65], [-5.52, 7.59, 39.38], [-3.45, 8.28, 38.0], [-5.51, 7.6, 36.72], [-3.44, 8.28, 35.4], [-1.35, 9.01, 34.07], [-3.4, 8.31, 32.76], [-5.45, 7.59, 31.51], [-3.25, 8.27, 30.03], [0.68, 9.65, 40.65], [-1.39, 8.96, 39.38], [0.68, 9.66, 38.0], [-1.38, 8.97, 36.72], [0.69, 9.66, 35.4], [-1.33, 2.09, 34.05], [0.76, 9.63, 32.77], [-1.38, 9.02, 31.5], [0.82, 9.52, 30.24], [-2.07, 4.15, 40.65], [-4.14, 3.46, 39.38], [-2.07, 4.15, 38.0], [-4.13, 3.46, 36.72], [-2.06, 4.15, 35.4], [-0.0, 4.88, 34.05], [-2.06, 4.15, 32.78], [-4.11, 3.42, 31.44], [-2.06, 4.15, 30.09], [-0.7, 6.9, 40.65], [-2.76, 6.21, 39.38], [-0.69, 6.9, 38.0], [-2.76, 6.22, 36.72], [-0.69, 6.91, 35.4], [1.35, 7.56, 34.07], [-0.76, 6.94, 32.77], [-2.79, 6.2, 31.44], [-0.81, 7.05, 30.23], [3.43, 8.28, 40.65], [1.37, 7.59, 39.38], [3.44, 8.28, 38.0], [1.38, 7.6, 36.72], [3.44, 8.28, 35.4], [-6.92, 4.87, 34.07], [3.4, 8.26, 32.76], [1.38, 7.54, 31.51], [3.25, 8.29, 30.03], [0.68, 2.77, 40.65], [-1.39, 2.08, 39.38], [0.68, 2.77, 38.0], [-1.38, 2.09, 36.72], [0.69, 2.78, 35.4], [-5.47, 7.57, 34.07], [0.72, 2.85, 32.77], [-1.34, 2.11, 31.43], [0.83, 2.9, 30.23], [2.06, 5.52, 40.65], [-0.01, 4.83, 39.38], [2.06, 5.53, 38.0], [-0.0, 4.84, 36.72], [2.07, 5.53, 35.4], [-4.13, 10.35, 34.02], [2.09, 5.49, 32.76], [-0.02, 4.88, 31.44], [2.06, 5.34, 30.03]], "largest_force_eV_per_A": 0.074}, "notes_on_the_results": {"warnings": ["The Fermi level has reached r²SCAN's own conduction band, whose carriers hold it back, so the barriers are less sure. The edges are read just behind the relaxed atoms.", "A negative barrier's size isn't reliable, since the edges were corrected after the charge had settled, and the k-mesh misses the band's extremum. It means that there is little or no barrier, and that the other is about the gap."]}, "run_times": ["structure search with the learned potential PET-MAD and D3 (171 atoms): 178 s on 16 vCPUs (AMD EPYC).", "r²SCAN+rVV10 potentials and edges of a bulk crystal in our DFT code (6 atoms): 5 s on 16 vCPUs (AMD EPYC).", "HSE06 band edges of a bulk crystal in our DFT code (6 atoms): 14 s on 16 vCPUs (AMD EPYC).", "r²SCAN+rVV10 relaxation of a slab in our DFT code, 3 runs (81 to 171 atoms): 41 to 1,271 s each on 16 vCPUs (AMD EPYC, Intel Xeon).", "r²SCAN+rVV10 single point of a slab in our DFT code (171 atoms): 344 s on 60 vCPUs (Intel Xeon).", "r²SCAN+rVV10 single point of a slab in our DFT code, 2 runs (81 to 90 atoms): 32 to 139 s each on 16 vCPUs (AMD EPYC, Intel Xeon)."]}